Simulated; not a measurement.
{"formula": "Ba2Al3O6F", "space_group": "P-1", "property": "orbital make-up of the electronic states", "method": {"name": "r²SCAN, with Löwdin's projections of the states", "program": "our DFT code", "known_error": "In our tests on 61 crystals, our DFT code and VASP agreed within 0.05 eV on a centre and 1 point on a share nine times in ten, but another choice of orbitals often changes a share by 10 to 60% of itself, and typically moves a centre by 0.1 eV, or by 0.3 for an early metal's d and 0.7 for a metal's p."}, "notes": ["Our DFT code projects the states on free atoms' orbitals, made orthogonal by Löwdin's method, and our own script averages over energy, so counts and shares are approximate.", "A shell's centre is the mean energy of the middle 80% of its filled states, over all its element's atoms, and its marks are the means around their 10% and 90% points. Its count includes its share of the bonds, so a formally empty shell has one too.", "What a shell has below the lowest energy that is counted, as in the 2s bands of N, O and F, is left out, so its count can be short.", "Energies are from the valence-band top, and states are counted down to −12 eV, or −17 for Ba 5p. A shell may have gaps between its marks, so its centre is a mean and needn't be a level. Weight in a distant band can pull a mark far out, and the centre too.", "The shares of the highest filled and the lowest empty state are means over any states that are degenerate with them. Those within 0.3 eV can differ, since a flatter band nearby can outweigh that state.", "The empty d shell of Ba is projected on for the shares, and not for the counts.", "The d shell of Ba is wide enough to take in part of the neighbours' states, so its weight in the filled states can be too high.", "These states are calculated without spin–orbit coupling, which would split Ba 5p.", "The remaining notes are on the crystal's structure and ground state.", "The gap in r²SCAN is typically 20 to 30% too narrow, by our tests."], "caution": "Some of these results are doubtful; see the notes after them.", "values": {"filled_shells": {"Ba 5p": {"electrons_per_atom": 5.9, "centre_eV": -9.94, "lower_mark_eV": -10.2, "upper_mark_eV": -8.8}, "Al 3p": {"electrons_per_atom": 0.7, "centre_eV": -2.69, "lower_mark_eV": -4.9, "upper_mark_eV": -1.2}, "O 2p": {"electrons_per_atom": 5.3, "centre_eV": -1.67, "lower_mark_eV": -3.9, "upper_mark_eV": -0.4}, "F 2p": {"electrons_per_atom": 5.8, "centre_eV": -2.44, "lower_mark_eV": -3.2, "upper_mark_eV": -1.7}}, "shares_within_0.3_eV_of_the_valence_band_top_percent": {"O 2p": 94, "Ba 5d": 2, "Al 3p": 1, "F 2p": 1, "the rest": 2}, "shares_within_0.3_eV_of_the_conduction_band_bottom_percent": {"Ba 5d": 11, "O 2p": 3, "Al 3p": 2, "the rest": 84}, "shares_of_the_highest_filled_state_percent": {"O 2p": 96, "Ba 5d": 1, "the rest": 2}, "shares_of_the_lowest_empty_state_percent": {"Ba 5d": 9, "O 2p": 1, "Al 3p": 1, "the rest": 89}}, "structure": {"cell": {"a": 7.512, "b": 10.818, "c": 10.923, "alpha": 114.02, "beta": 103.08, "gamma": 103.92}, "sites": [["Ba", "2i", 0.1742, 0.4138, 0.368], ["Ba", "2i", 0.1847, 0.347, 0.9568], ["Ba", "2i", 0.232, 0.9895, 0.9988], ["Ba", "2i", 0.246, 0.0494, 0.4159], ["Al", "2i", 0.0403, 0.7541, 0.4609], ["Al", "2i", 0.2814, 0.7064, 0.2434], ["Al", "2i", 0.3366, 0.7213, 0.692], ["Al", "2i", 0.3511, 0.687, 0.9659], ["Al", "2i", 0.3884, 0.0319, 0.7272], ["Al", "2i", 0.4209, 0.4597, 0.7095], ["O", "2i", 0.0877, 0.7318, 0.3046], ["O", "2i", 0.1312, 0.6568, 0.5365], ["O", "2i", 0.1471, 0.9411, 0.5954], ["O", "2i", 0.1967, 0.6527, 0.0574], ["O", "2i", 0.215, 0.3042, 0.5733], ["O", "2i", 0.2511, 0.7314, 0.8334], ["O", "2i", 0.3588, 0.5746, 0.2678], ["O", "2i", 0.4044, 0.532, 0.8802], ["O", "2i", 0.4258, 0.1614, 0.9047], ["O", "2i", 0.448, 0.5915, 0.6506], ["O", "2i", 0.4695, 0.8795, 0.3407], ["O", "2i", 0.4838, 0.9004, 0.7413], ["F", "2i", 0.0303, 0.9502, 0.1569], ["F", "2i", 0.1307, 0.2148, 0.1221]], "relaxed_in": "r²SCAN", "starting_structure": "a guess, made by putting other elements into another crystal's structure, and relaxing or resizing it with learned potentials"}, "ground_state": {"method": "r²SCAN", "program": "our DFT code", "energy_above_hull_meV_per_atom": 2, "magnetic_order": "none"}, "notes_on_the_results": {"notes": ["The highest energy at which Ba 5p holds most of the states is −9.62 eV, and the next band begins 4.55 eV above that.", "The rest of the states lies in shells that aren't named, such as most elements' outer s, or in no orbital, as between the atoms. At the conduction-band bottom it is so large that the named shells are a poor description. Most metals' empty p shells aren't projected on, so their neighbours' counts and shares take in part of that weight."]}, "run_times": {"this_property": ["Our DFT code, r²SCAN single point with density of states, 2 runs (48 atoms, 36 k-points, 288-point k-mesh for the density of states): 4.1 to 4.2 min each on 16 vCPUs (AMD EPYC).", "Of these, the runs added for the analysis of the shells (methods run: r²SCAN) used 68 vCPU-minutes.", "Of these, the runs added for the analysis of the band edges (methods run: r²SCAN) used 65 vCPU-minutes.", "A calculation may also rest on runs that weren't added for it."]}}